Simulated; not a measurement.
{"material": "Pm-3m HoMg(110) on P6₃mc AlN(11-20)", "family": "metals on semiconductors and insulators", "design": {"substrate": "AlN", "film": "HoMg", "fit": 1}, "method": "One abrupt interface between two stoichiometric slabs in vacuum, at 0 K, with the film strained to the substrate. Indices are on the axes of each space group's standard setting. Each crystal was relaxed beforehand in r²SCAN+rVV10 in VASP. The learned potential PET-MAD ranked its faces and endings, and with D3 chose the arrangement, and but for magnetic metals and some other magnets set the film's thinning and inner displacements and each slab's far face, which DFT holds as they are. r²SCAN+rVV10 in our DFT code (PAW, 480 eV, dipole correction) relaxed up to 6 Å on each side of the interface, and the same atoms of each slab alone, for up to three pairs of endings. The values are those of the pair with the highest work of separation less the cost of its two cuts, which is the potential's less what the bare slabs gain in DFT. Band edges are those of the unstrained bulk crystals in HSE06, plus any spin–orbit shift from r²SCAN in VASP, lined up by the atoms' potentials in each slab's middle, and followed to the interface along any field there.", "check_against_measurements": {"summary": "The barriers were compared with published measurements on 249 pairs, whatever face was measured and with a pair's two barriers related by its measured gap, and were 0.45 eV off for electrons and 0.53 for holes (root mean square), with the largest misses on wide gaps. Their differences between two substrates under one metal beat predicting none, though for electrons only narrowly without the gaps of over 5 eV, but those between two metals on one substrate didn't: they were 0.44 eV off against 0.38, though 70% of those measured at 0.2 eV or more had the right sign. The works were compared with those of 62 pairs, mostly from liquid drops on ceramics or glass and then raised by 28% (the median by which the solid metals' calculated surface energies exceed their liquids' measured surface tensions), and were 0.76 J/m² too high on average, most of all on nitrides, SiC and diamond, and their differences were worse than predicting none (1.04 against 0.54 J/m²). The dipole is unchecked. Where two metals' barriers were calculated to differ by 0.65 eV or more, the measured difference was typically a third of that, so a ranking of metals is the calculation's, and may not hold in real contacts. The 25 electron barriers that were calculated at 0.6 eV or less, with 1.5 eV or more for holes, were 0.5 eV too low on average. About a fifth of the library was added after this comparison: most of its magnets, ordered alloys and semimetals, every crystal of over 24 atoms, and those with Pr, Nd or a noble gas. Eleven electron barriers with those metals, seven of them Cr's, were then 0.77 eV off, or 0.43 without Cr on BN, which was 2.2 eV too low. Three more were stopped unfinished.", "properties": {"electron barrier": {"bar": "missed, with an error in a change of substrate of 0.63 eV, against a bar of 0.40 and 1.31 for predicting no change", "least_change_taken_as_resolved": "0.65 eV"}, "hole barrier": {"bar": "missed, with an error in a change of substrate of 0.80 eV, against a bar of 0.40 and 1.71 for predicting no change", "least_change_taken_as_resolved": "0.8 eV"}}, "failed": {"a barrier's change between two metals on one substrate": "an error of 0.44 eV, against a bar of 0.40 and 0.38 for predicting no change", "work of separation": "an error in a change of 1.04 J/m², against a bar of 0.45 and 0.54 for predicting no change"}}, "known_limit": "Against measurements of liquid metals on crystals with a gap, this method's works of separation did worse than predicting no change. They are those of ideal, clean faces, and can be many times the measured ones, above all on diamond, SiC and nitrides. Where our DFT code holds a lanthanide's 4f shell in the core, it uses pslibrary's PAW files with an added f projector. That projector was set by agreement with VASP, so a repeat in VASP isn't wholly independent.", "warnings": ["The 4f electrons of Ho are held in the core, as for a trivalent atom, by pslibrary's PAW files with an added f projector that was set by agreement with VASP.", "Nothing tests how far the two crystals would react in time, or whether this interface could be grown. Other faces, endings or oxygen contents can give very different values."], "substrate": {"formula": "AlN", "space_group": "P6_3mc", "lattice_lengths_A": [3.102, 3.102, 4.972], "face": "(11-20)", "cells_in_the_ending": 1, "outer_planes_before_relaxing": "Al₂N₂, Al₂N₂ at 1.6 Å", "on_the_relaxed_bare_face": "each element's outermost atom lies at a depth of 0.0 Å for N and 0.2 Å for Al", "hse06_gap_eV": 5.64, "r2scan_rvv10_gap_without_spin_orbit_coupling_eV": 4.88, "spin_orbit_coupling_included": false, "bare_ionisation_energy_eV": 6.84, "bare_electron_affinity_eV": 1.2}, "film": {"formula": "HoMg", "space_group": "Pm-3m", "lattice_lengths_A": [3.764, 3.764, 3.764], "face": "(110)", "cells_in_the_ending": 1, "outer_planes_before_relaxing": "HoMg, HoMg at 2.7 Å", "on_the_relaxed_bare_face": "each element's outermost atom lies at a depth of 0.0 Å for Mg and 0.3 Å for Ho", "note": "The lattice lengths are the unstrained crystal's, and the bare levels the strained film's.", "bare_work_function_eV": 3.8}, "fit": "4 cells of HoMg(110) on 3 of AlN(11-20), with [1-10] along [1-100], in 80.1 Å² and 184 atoms; the film is strained by +0.9% and −0.9% in the plane and +0.4% along its normal", "values": {"electron_barrier_eV": 2.32, "hole_barrier_eV": 3.32, "work_of_separation_J_per_m2": 2.05, "shortest_distance_across_A": 2.27, "interface_dipole_eV": 0.27}, "standard_errors": {}, "definitions": {"electron_barrier_eV": "The substrate's conduction edge less the Fermi level.", "hole_barrier_eV": "The Fermi level less the substrate's valence edge.", "work_of_separation_J_per_m2": "The energy to part the interface into two relaxed slabs, with the film still strained.", "shortest_distance_across_A": "The shortest distance between an atom of the substrate and one of the film.", "interface_dipole_eV": "How far joining raises the film's levels against the substrate's, from where a common vacuum level puts them."}, "search": ["the learned potential PET-MAD, with D3's dispersion, relaxed 32 placings, and has a work of separation of 2.03 J/m² for this one", "AlN ends, before relaxing and in one cell of its face, in Al₂N₂, Al₂N₂ at 1.6 Å", "HoMg ends, before relaxing and in one cell of its face, in HoMg, HoMg at 2.7 Å", "the potential has no spin, and was given Y in place of Ho"], "other_endings": [], "bonding": "shortest distance across 2.27 Å (Ho–N, the film's atom first); contacts within 1.17 times their covalent radii and 0.7 Å of both atoms' shortest: Ho–N 7.5 per nm² at 2.27–2.87 Å, Mg–N 5.0 per nm² at 2.29–2.32 Å, Ho–Al 7.5 per nm² at 2.79–2.96 Å, Mg–Al 7.5 per nm² at 2.88–2.91 Å", "structure": {"cell_A": [[0.0, 5.372, 0.0], [-14.915, 0.0, 0.0], [0.0, 0.0, 43.2]], "symbols": "Al Al N N Al Al N N Al Al N N Al Al N N Al Al N N Al Al N N Al Al N N Al Al N N Al Al N N Al Al N N Al Al N N Al Al N N Al Al N N Al Al N N Al Al N N Al Al N N Al Al N N Al Al N N Al Al N N Al Al N N Al Al N N Al Al N N Al Al N N Al Al N N Al Al N N Al Al N N Al Al N N Al Al N N Al Al N N Al Al N N Al Al N N Al Al N N Al Al N N Al Al N N Al Al N N Al Al N N Ho Mg Ho Mg Ho Mg Ho Mg Ho Mg Ho Mg Ho Mg Ho Mg Ho Mg Ho Mg Ho Mg Ho Mg Ho Mg Ho Mg Ho Mg Ho Mg Ho Mg Ho Mg Ho Mg Ho Mg", "substrate_atoms": 144, "positions_from_the_learned_potential_A": [[-5.07, 0.73, 6.78], [-7.56, 4.64, 6.78], [-6.84, 0.9, 6.61], [-9.32, 4.48, 6.61], [-4.97, 3.57, 8.1], [-7.46, 1.8, 8.1], [-6.87, 3.58, 8.13], [-9.35, 1.79, 8.13], [-4.98, 0.89, 9.71], [-7.47, 4.48, 9.71], [-6.88, 0.91, 9.69], [-9.37, 4.47, 9.69], [-4.98, 3.58, 11.24], [-7.47, 1.79, 11.24], [-6.88, 3.58, 11.24], [-9.36, 1.79, 11.24], [-4.98, 0.9, 12.79], [-7.47, 4.48, 12.79], [-6.88, 0.9, 12.79], [-9.36, 4.48, 12.79], [-4.98, 3.58, 14.34], [-7.47, 1.79, 14.34], [-6.88, 3.58, 14.34], [-9.36, 1.79, 14.34], [-4.98, 0.9, 15.89], [-7.47, 4.48, 15.89], [-6.88, 0.9, 15.89], [-9.36, 4.48, 15.89], [-4.98, 3.58, 17.44], [-7.47, 1.79, 17.44], [-6.88, 3.58, 17.44], [-9.36, 1.79, 17.44], [-4.99, 0.91, 18.97], [-7.47, 4.48, 18.99], [-6.88, 0.9, 19.0], [-9.36, 4.47, 19.0], [-4.98, 3.62, 20.51], [-7.48, 1.8, 20.52], [-6.88, 3.59, 20.58], [-9.37, 1.77, 20.57], [-4.99, 0.99, 22.05], [-7.51, 4.48, 22.12], [-6.88, 0.88, 22.07], [-9.39, 4.44, 22.1], [-5.07, 3.74, 23.49], [-7.41, 1.8, 23.57], [-6.93, 3.63, 23.74], [-9.31, 1.74, 23.73], [-0.1, 0.73, 6.78], [-2.59, 4.64, 6.78], [-1.86, 0.9, 6.61], [-4.35, 4.48, 6.61], [-14.91, 3.57, 8.1], [-2.48, 1.8, 8.1], [-1.89, 3.58, 8.13], [-4.38, 1.79, 8.13], [-0.01, 0.89, 9.71], [-2.49, 4.48, 9.71], [-1.91, 0.91, 9.69], [-4.39, 4.47, 9.69], [-0.01, 3.58, 11.24], [-2.49, 1.79, 11.24], [-1.9, 3.58, 11.24], [-4.39, 1.79, 11.24], [-0.01, 0.9, 12.79], [-2.49, 4.48, 12.79], [-1.91, 0.9, 12.79], [-4.39, 4.48, 12.79], [-0.01, 3.58, 14.34], [-2.49, 1.79, 14.34], [-1.91, 3.58, 14.34], [-4.39, 1.79, 14.34], [-0.01, 0.9, 15.89], [-2.49, 4.48, 15.89], [-1.91, 0.9, 15.89], [-4.39, 4.48, 15.89], [-0.01, 3.58, 17.44], [-2.49, 1.79, 17.44], [-1.91, 3.58, 17.44], [-4.39, 1.79, 17.44], [-0.01, 0.9, 18.99], [-2.49, 4.49, 18.99], [-1.9, 0.9, 19.0], [-4.39, 4.5, 18.98], [-0.02, 3.58, 20.52], [-2.51, 1.82, 20.52], [-1.91, 3.6, 20.57], [-4.39, 1.84, 20.51], [-0.05, 0.89, 22.13], [-2.48, 4.51, 22.13], [-1.93, 0.93, 22.1], [-4.37, 4.6, 22.04], [-14.87, 3.57, 23.58], [-2.59, 1.91, 23.55], [-1.86, 3.62, 23.73], [-4.45, 2.01, 23.52], [-10.05, 0.73, 6.78], [-12.53, 4.64, 6.78], [-11.81, 0.9, 6.61], [-14.29, 4.48, 6.61], [-9.94, 3.57, 8.1], [-12.43, 1.8, 8.1], [-11.84, 3.58, 8.13], [-14.32, 1.79, 8.13], [-9.95, 0.89, 9.71], [-12.44, 4.48, 9.71], [-11.85, 0.91, 9.69], [-14.34, 4.47, 9.69], [-9.95, 3.58, 11.24], [-12.44, 1.79, 11.24], [-11.85, 3.58, 11.24], [-14.33, 1.79, 11.24], [-9.95, 0.9, 12.79], [-12.44, 4.48, 12.79], [-11.85, 0.9, 12.79], [-14.34, 4.48, 12.79], [-9.95, 3.58, 14.34], [-12.44, 1.79, 14.34], [-11.85, 3.58, 14.34], [-14.34, 1.79, 14.34], [-9.95, 0.9, 15.89], [-12.44, 4.48, 15.89], [-11.85, 0.9, 15.89], [-14.34, 4.48, 15.89], [-9.95, 3.58, 17.44], [-12.44, 1.79, 17.44], [-11.85, 3.58, 17.44], [-14.34, 1.79, 17.44], [-9.95, 0.88, 18.99], [-12.44, 4.46, 18.97], [-11.85, 0.87, 18.98], [-14.34, 4.48, 19.0], [-9.96, 3.56, 20.52], [-12.44, 1.75, 20.51], [-11.85, 3.53, 20.51], [-14.34, 1.78, 20.58], [-9.94, 0.86, 22.12], [-12.45, 4.38, 22.05], [-11.83, 0.77, 22.04], [-14.33, 4.49, 22.07], [-10.05, 3.45, 23.55], [-12.53, 1.63, 23.49], [-11.91, 3.36, 23.52], [-14.38, 1.74, 23.74], [-12.17, 2.68, 36.41], [-14.03, 5.36, 36.59], [-12.17, 0.0, 33.89], [-14.03, 2.69, 33.79], [-12.17, 2.69, 31.14], [-14.03, 0.0, 31.14], [-12.14, 0.19, 28.35], [-13.99, 2.74, 28.54], [-12.19, 3.25, 25.76], [-14.09, 0.29, 25.47], [-0.98, 2.68, 36.41], [-2.85, 5.36, 36.59], [-0.99, 0.0, 33.89], [-2.85, 2.69, 33.79], [-0.98, 2.69, 31.14], [-2.85, 0.0, 31.14], [-0.98, 5.34, 28.42], [-2.89, 2.58, 28.56], [-1.03, 2.6, 25.98], [-2.75, 4.99, 25.31], [-4.71, 2.68, 36.41], [-6.58, 5.36, 36.59], [-4.72, 0.0, 33.89], [-6.57, 2.69, 33.79], [-4.71, 2.69, 31.14], [-6.57, 0.0, 31.14], [-4.69, 5.18, 28.34], [-6.53, 2.62, 28.54], [-4.74, 2.1, 25.76], [-6.66, 5.07, 25.47], [-8.44, 2.68, 36.41], [-10.3, 5.36, 36.59], [-8.44, 0.0, 33.89], [-10.3, 2.69, 33.79], [-8.44, 2.69, 31.14], [-10.3, 0.0, 31.14], [-8.44, 0.02, 28.42], [-10.35, 2.79, 28.57], [-8.49, 2.75, 25.99], [-10.21, 0.36, 25.31]], "relaxed_positions_A": [[-5.07, 0.73, 6.78], [-7.56, 4.64, 6.78], [-6.84, 0.9, 6.61], [-9.32, 4.48, 6.61], [-4.97, 3.57, 8.1], [-7.46, 1.8, 8.1], [-6.87, 3.58, 8.13], [-9.35, 1.79, 8.13], [-4.98, 0.89, 9.71], [-7.47, 4.48, 9.71], [-6.88, 0.91, 9.69], [-9.37, 4.47, 9.69], [-4.98, 3.58, 11.24], [-7.47, 1.79, 11.24], [-6.88, 3.58, 11.24], [-9.36, 1.79, 11.24], [-4.98, 0.9, 12.79], [-7.47, 4.48, 12.79], [-6.88, 0.9, 12.79], [-9.36, 4.48, 12.79], [-4.98, 3.58, 14.34], [-7.47, 1.79, 14.34], [-6.88, 3.58, 14.34], [-9.36, 1.79, 14.34], [-4.98, 0.9, 15.89], [-7.47, 4.48, 15.89], [-6.88, 0.9, 15.89], [-9.36, 4.48, 15.89], [-4.98, 3.58, 17.44], [-7.47, 1.79, 17.44], [-6.88, 3.58, 17.44], [-9.36, 1.79, 17.44], [-4.98, 0.91, 18.99], [-7.46, 4.48, 19.0], [-6.88, 0.9, 19.0], [-9.36, 4.47, 19.0], [-4.98, 3.63, 20.53], [-7.47, 1.81, 20.54], [-6.88, 3.6, 20.58], [-9.37, 1.77, 20.57], [-4.98, 1.0, 22.08], [-7.5, 4.49, 22.15], [-6.87, 0.9, 22.07], [-9.38, 4.45, 22.1], [-5.05, 3.76, 23.53], [-7.38, 1.82, 23.6], [-6.92, 3.66, 23.74], [-9.29, 1.76, 23.74], [-0.1, 0.73, 6.78], [-2.59, 4.64, 6.78], [-1.86, 0.9, 6.61], [-4.35, 4.48, 6.61], [-14.91, 3.57, 8.1], [-2.48, 1.8, 8.1], [-1.89, 3.58, 8.13], [-4.38, 1.79, 8.13], [-0.01, 0.89, 9.71], [-2.49, 4.48, 9.71], [-1.91, 0.91, 9.69], [-4.39, 4.47, 9.69], [-0.01, 3.58, 11.24], [-2.49, 1.79, 11.24], [-1.9, 3.58, 11.24], [-4.39, 1.79, 11.24], [-0.01, 0.9, 12.79], [-2.49, 4.48, 12.79], [-1.91, 0.9, 12.79], [-4.39, 4.48, 12.79], [-0.01, 3.58, 14.34], [-2.49, 1.79, 14.34], [-1.91, 3.58, 14.34], [-4.39, 1.79, 14.34], [-0.01, 0.9, 15.89], [-2.49, 4.48, 15.89], [-1.91, 0.9, 15.89], [-4.39, 4.48, 15.89], [-0.01, 3.58, 17.44], [-2.49, 1.79, 17.44], [-1.91, 3.58, 17.44], [-4.39, 1.79, 17.44], [-0.01, 0.89, 19.0], [-2.49, 4.48, 19.0], [-1.9, 0.9, 19.0], [-4.39, 4.5, 18.98], [-0.01, 3.56, 20.54], [-2.5, 1.81, 20.54], [-1.91, 3.6, 20.57], [-4.39, 1.84, 20.51], [-0.04, 0.88, 22.15], [-2.47, 4.49, 22.16], [-1.92, 0.92, 22.1], [-4.37, 4.6, 22.05], [-14.83, 3.56, 23.6], [-2.57, 1.88, 23.6], [-1.83, 3.61, 23.74], [-4.44, 2.01, 23.55], [-10.05, 0.73, 6.78], [-12.53, 4.64, 6.78], [-11.81, 0.9, 6.61], [-14.29, 4.48, 6.61], [-9.94, 3.57, 8.1], [-12.43, 1.8, 8.1], [-11.84, 3.58, 8.13], [-14.32, 1.79, 8.13], [-9.95, 0.89, 9.71], [-12.44, 4.48, 9.71], [-11.85, 0.91, 9.69], [-14.34, 4.47, 9.69], [-9.95, 3.58, 11.24], [-12.44, 1.79, 11.24], [-11.85, 3.58, 11.24], [-14.33, 1.79, 11.24], [-9.95, 0.9, 12.79], [-12.44, 4.48, 12.79], [-11.85, 0.9, 12.79], [-14.34, 4.48, 12.79], [-9.95, 3.58, 14.34], [-12.44, 1.79, 14.34], [-11.85, 3.58, 14.34], [-14.34, 1.79, 14.34], [-9.95, 0.9, 15.89], [-12.44, 4.48, 15.89], [-11.85, 0.9, 15.89], [-14.34, 4.48, 15.89], [-9.95, 3.58, 17.44], [-12.44, 1.79, 17.44], [-11.85, 3.58, 17.44], [-14.34, 1.79, 17.44], [-9.95, 0.89, 19.0], [-12.44, 4.46, 18.99], [-11.85, 0.87, 18.98], [-14.34, 4.47, 19.0], [-9.96, 3.56, 20.54], [-12.44, 1.74, 20.53], [-11.85, 3.53, 20.51], [-14.34, 1.77, 20.58], [-9.92, 0.88, 22.16], [-12.43, 4.38, 22.08], [-11.82, 0.78, 22.05], [-14.32, 4.47, 22.07], [-10.02, 3.49, 23.6], [-12.51, 1.61, 23.53], [-11.9, 3.36, 23.55], [-14.37, 1.71, 23.74], [-12.12, 2.68, 36.38], [-13.99, 5.36, 36.56], [-12.13, 0.0, 33.86], [-13.99, 2.69, 33.76], [-12.12, 2.69, 31.12], [-13.99, 0.0, 31.12], [-12.08, 0.21, 28.31], [-13.95, 2.75, 28.52], [-12.13, 3.25, 25.8], [-14.11, 0.27, 25.5], [-0.94, 2.68, 36.38], [-2.8, 5.36, 36.56], [-0.94, 0.0, 33.86], [-2.8, 2.69, 33.76], [-0.93, 2.69, 31.12], [-2.8, 0.0, 31.12], [-0.93, 5.34, 28.39], [-2.84, 2.57, 28.53], [-0.98, 2.61, 26.0], [-2.65, 5.01, 25.4], [-4.66, 2.68, 36.38], [-6.53, 5.36, 36.56], [-4.67, 0.0, 33.86], [-6.53, 2.69, 33.76], [-4.66, 2.69, 31.12], [-6.53, 0.0, 31.12], [-4.62, 5.16, 28.31], [-6.49, 2.62, 28.52], [-4.68, 2.12, 25.8], [-6.66, 5.1, 25.5], [-8.39, 2.68, 36.38], [-10.26, 5.36, 36.56], [-8.4, 0.0, 33.86], [-10.26, 2.69, 33.76], [-8.39, 2.69, 31.12], [-10.26, 0.0, 31.12], [-8.38, 0.03, 28.39], [-10.3, 2.8, 28.53], [-8.44, 2.76, 26.0], [-10.11, 0.36, 25.4]], "largest_force_eV_per_A": 0.054}, "run_times": ["structure search with the learned potential PET-MAD and D3 (184 atoms): 488 s on 16 vCPUs (AMD EPYC).", "r²SCAN+rVV10 potentials and edges of a bulk crystal in our DFT code (4 atoms): 4 s on 16 vCPUs (AMD EPYC).", "HSE06 band edges of a bulk crystal in our DFT code (4 atoms): 8 s on 16 vCPUs (Intel Xeon).", "r²SCAN+rVV10 relaxation of a slab in our DFT code, 3 runs (40 to 184 atoms): 84 to 995 s each on 16 vCPUs (Intel Xeon).", "r²SCAN+rVV10 single point of a slab in our DFT code, 3 runs (40 to 184 atoms): 36 to 298 s each on 16 vCPUs (Intel Xeon)."]}